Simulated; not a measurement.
{"formula": "BaBeBr4", "space_group": "Pnna", "property": "effective masses", "method": {"name": "r²SCAN+rVV10 without spin–orbit coupling or phonons, as the bare bands' conductivity masses, averaged over each edge's carriers at 300 K", "program": "The DFT code and BoltzTraP2 26.3.1", "known_error": "In our tests against HSE06 with spin–orbit coupling, r²SCAN's mean masses were 8% off for the electrons of 12 semiconductors and 13% off for the holes of nine, which were mostly too light."}, "notes": ["A carrier's mass is the harmonic mean over directions.", "The distance to the next band is the least at one k-point, among the states within 0.1 eV of the edge.", "The remaining notes are on the crystal's structure and ground state.", "The gap of a halide in r²SCAN+rVV10 is typically 25 to 35% too narrow, by our tests."], "values": {"electron_mass_mₑ": 1.3, "electron_masses_by_direction_mₑ": {"along b": 1.1, "along c": 1.4, "along a": 1.7}, "electron_density_of_states_mass_mₑ": 1.3, "effective_density_of_conduction_states_at_300_K_per_cm3": 3.7e+19, "conduction_bottom_at": "Γ", "distance_to_the_next_conduction_band_eV": 0.26, "hole_mass_mₑ": 2.3, "hole_masses_by_direction_mₑ": {"along a": 1.3, "along b": 2.9, "along c": 6.9}, "hole_density_of_states_mass_mₑ": 2.6, "effective_density_of_valence_states_at_300_K_per_cm3": 1.1e+20, "valence_top_at": "Γ", "distance_to_the_next_valence_band_eV": 0.0}, "structure": {"cell": {"a": 7.345, "b": 10.034, "c": 9.858}, "sites": [["Ba", "4d", 0.1753, 0.25, 0.25], ["Be", "4c", 0.25, 0, 0.6786], ["Br", "8e", 0.0144, 0.0414, 0.8121], ["Br", "8e", 0.1757, 0.6729, 0.943]], "relaxed_in": "r²SCAN+rVV10", "starting_structure": "a guess, made by putting other elements into another crystal's structure, and relaxing or resizing it with learned potentials"}, "ground_state": {"method": "r²SCAN+rVV10", "program": "dft", "energy_above_hull_meV_per_atom": 0, "magnetic_order": "none"}, "run_times": {"this_property": ["r²SCAN+rVV10 single point with band energies, 6 runs (24 atoms, 3×3×3 k-mesh): from 9 s (bands at 9 k-points) to 96 s (bands at 320 k-points) on 16 vCPUs (Intel Xeon), summing to 4.4 min.", "BoltzTraP2, band interpolation and Boltzmann transport (24 atoms, 12 bands, 345 irreducible k-points): 9 s on 4 vCPUs (AMD EPYC).", "Together these used 71 vCPU-minutes."]}}